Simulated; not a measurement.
{"material": "P4₂/nmc ZrO₂(101) on R-3m Bi₂GeTe₄(0001)", "family": "junctions of semiconductors and insulators", "design": {"substrate": "Bi2GeTe4", "film": "ZrO2 P4_2/nmc", "fit": 1}, "method": "One abrupt interface between two stoichiometric slabs in vacuum, at 0 K, with the film strained to the substrate. Indices are on the axes of each space group's standard setting. Each crystal was relaxed beforehand in r²SCAN+rVV10 in VASP. The learned potential PET-MAD ranked its faces and endings, and with D3 chose the arrangement, and but for magnetic metals and some other magnets set the film's thinning and inner displacements and each slab's far face, which DFT holds as they are. r²SCAN+rVV10 in our DFT code (PAW, 480 eV, dipole correction) relaxed up to 6 Å on each side of the interface, and the same atoms of each slab alone, for up to three pairs of endings. The values are those of the pair with the highest work of separation less the cost of its two cuts, which is the potential's less what the bare slabs gain in DFT. Band edges are those of the unstrained bulk crystals in HSE06, plus any spin–orbit shift, lined up by the atoms' potentials in each slab's middle, and followed to the interface along any field there. The spin–orbit shifts of Bi₂GeTe₄ are HSE06's own, on that build. They're how far the whole zone's edges move, against the mean potential, when the coupling is turned on. The spin–orbit shifts of ZrO₂ are from r²SCAN in VASP.", "check_against_measurements": {"summary": "The valence offsets were compared with published measurements on 103 pairs, whatever face was measured, and the conduction offsets on 40, many of them derived from measured gaps. They were 0.91 and 0.93 eV off (root mean square). Half of the valence offsets were within 0.38 eV, but 19 missed by over 1 eV, and the worst by 3.9 eV. Sorted afterwards, those with a face that is said to be made neutral by a partly filled plane, or with a warning of a field, did no better than predicting no change, and those with a gap of over 6 eV were about 1.2 eV off. The work and the dipole are unchecked. About a fifth of the library was added after this comparison: most of its magnets, ordered alloys and semimetals, every crystal of over 24 atoms, and those with Pr, Nd or a noble gas.", "properties": {"valence offset": {"bar": "missed, with a mean error in a change of 0.92 eV, against a bar of 0.35 and 1.76 for predicting no change", "least_change_taken_as_resolved": "0.95 eV"}, "conduction offset": {"bar": "missed, with a mean error in a change of 0.70 eV, against a bar of 0.35 and 1.42 for predicting no change", "least_change_taken_as_resolved": "0.95 eV"}}}, "known_limit": "Our DFT code often warns that a k-mesh, which is shifted off Γ, lacks the crystal's symmetry. For 107 bulk crystals with that warning, the HSE06 gaps were within 0.1 eV of VASP's. Its effect on the slabs is untested.", "warnings": ["Nothing tests how far the two crystals would react in time, or whether this interface could be grown. Other faces, endings or oxygen contents can give very different values."], "caution": "Some of these results are doubtful; see the notes after them.", "substrate": {"formula": "Bi2GeTe4", "space_group": "R-3m", "lattice_lengths_A": [4.333, 4.333, 42.277], "face": "(0001)", "cells_in_the_ending": 1, "outer_planes_before_relaxing": "Te, Bi at 1.7 Å", "on_the_relaxed_bare_face": "each element's outermost atom lies at a depth of 0.0 Å for Te, 1.7 Å for Bi and 5.5 Å for Ge", "hse06_gap_eV": 0.11, "r2scan_rvv10_gap_without_spin_orbit_coupling_eV": 0.88, "spin_orbit_coupling_included": true, "bare_ionisation_energy_eV": 5.12, "bare_electron_affinity_eV": 5.01}, "film": {"formula": "ZrO2", "space_group": "P4_2/nmc", "lattice_lengths_A": [3.596, 3.596, 5.201], "face": "(101)", "cells_in_the_ending": 1, "outer_planes_before_relaxing": "O₂, Zr₂ at 0.9 Å, O₂ at 1.6 Å, O₂ at 3.1 Å", "on_the_relaxed_bare_face": "each element's outermost atom lies at a depth of 0.0 Å for O and 0.8 Å for Zr", "note": "The lattice lengths are the unstrained crystal's, and the bare levels the strained film's.", "hse06_gap_eV": 5.69, "r2scan_rvv10_gap_without_spin_orbit_coupling_eV": 4.58, "spin_orbit_coupling_included": true, "bare_ionisation_energy_eV": 8.07, "bare_electron_affinity_eV": 2.38}, "fit": "2 cells of ZrO₂(101) on 3 of Bi₂GeTe₄(0001), with [1-1-1] along [10-10], in 48.8 Å² and 126 atoms; the film is strained by +4.3% and +2.8% in the plane and −3.2% along its normal", "values": {"valence_offset_eV": -2.83, "conduction_offset_eV": 2.76, "work_of_separation_J_per_m2": 0.38, "shortest_distance_across_A": 2.97, "interface_dipole_eV": 0.13, "alignment": "straddling (type I), with the lower conduction edge in Bi₂GeTe₄ and the higher valence edge in Bi₂GeTe₄"}, "standard_errors": {}, "definitions": {"valence_offset_eV": "The film's valence edge less the substrate's.", "conduction_offset_eV": "The film's conduction edge less the substrate's.", "work_of_separation_J_per_m2": "The energy to part the interface into two relaxed slabs, with the film still strained.", "shortest_distance_across_A": "The shortest distance between an atom of the substrate and one of the film.", "interface_dipole_eV": "How far joining raises the film's levels against the substrate's, from where a common vacuum level puts them."}, "search": ["the learned potential PET-MAD, with D3's dispersion, relaxed 32 placings, and has a work of separation of 0.38 J/m² for this one", "Bi₂GeTe₄ ends, before relaxing and in one cell of its face, in Te, Bi at 1.7 Å", "ZrO₂ ends, before relaxing and in one cell of its face, in O₂, Zr₂ at 0.9 Å, O₂ at 1.6 Å, O₂ at 3.1 Å"], "other_endings": [], "bonding": "shortest distance across 2.97 Å (O–Te, the film's atom first); contacts within 1.17 times their covalent radii and 0.7 Å of both atoms' shortest: Zr–Te 4.1 per nm² at 3.39–3.65 Å", "structure": {"cell_A": [[0.0, 7.504, 0.0], [-6.499, -3.752, 0.0], [0.0, 0.0, 60.48]], "symbols": "Te Bi Te Ge Te Bi Te Te Bi Te Ge Te Bi Te Te Bi Te Ge Te Bi Te Te Bi Te Ge Te Bi Te Te Bi Te Ge Te Bi Te Te Bi Te Ge Te Bi Te O O Zr Zr O O O O Zr Zr O O O O Zr Zr O O O O Zr Zr O O O O Zr Zr O O O O Zr Zr O O O O Zr Zr O O O O Zr Zr O O O O Zr Zr O O O O Zr Zr O O O O Zr Zr O O O O Zr Zr O O O O Zr Zr O O O O Zr Zr O O", "substrate_atoms": 42, "positions_from_the_learned_potential_A": [[-2.16, 1.25, 7.07], [-6.49, 3.75, 8.81], [-4.33, 2.5, 10.92], [-2.17, 1.25, 12.56], [-6.5, 3.75, 14.21], [-4.33, 2.5, 16.3], [-2.17, 1.25, 18.04], [-2.17, 3.75, 21.17], [-4.33, 2.5, 22.91], [-2.17, 1.25, 25.0], [-4.33, -0.0, 26.65], [-4.31, 2.44, 28.3], [-2.13, 1.25, 30.4], [-4.38, -0.06, 32.01], [-4.33, 5.0, 7.07], [-2.16, 3.75, 8.81], [-6.5, -1.25, 10.92], [-4.33, 5.0, 12.56], [-2.17, 3.75, 14.21], [-6.5, -1.25, 16.3], [-4.33, 5.0, 18.04], [-4.33, -0.0, 21.17], [-6.5, -1.25, 22.91], [-4.33, 5.0, 25.0], [0.0, 0.0, 26.65], [-0.03, 2.51, 28.28], [-4.32, 4.94, 30.39], [-6.39, 3.72, 32.15], [-6.5, 1.25, 7.07], [-4.33, 0.0, 8.81], [-2.16, -1.25, 10.92], [-6.5, 1.25, 12.56], [-4.33, -0.0, 14.21], [-2.17, 6.25, 16.3], [-6.5, 1.25, 18.04], [-0.0, 7.5, 21.17], [-2.17, 6.25, 22.91], [-6.5, 1.25, 25.0], [-2.17, 3.75, 26.65], [-2.16, -1.18, 28.28], [-0.02, 5.0, 30.37], [-2.2, 3.82, 32.17], [-6.44, -3.29, 53.41], [-6.3, 1.1, 53.07], [-4.95, -0.85, 52.4], [-1.95, 4.72, 52.59], [-0.55, 2.6, 51.92], [-1.24, 6.69, 51.58], [-2.01, 4.38, 50.57], [-5.21, -0.59, 50.21], [-0.81, 6.68, 49.59], [-0.74, 2.99, 49.73], [-6.13, -2.93, 49.11], [-0.09, 4.93, 48.78], [-0.81, 2.73, 47.68], [-1.07, -0.56, 47.36], [-6.34, 1.06, 46.74], [-6.36, -2.65, 46.86], [-1.89, 4.61, 46.26], [-5.41, -0.56, 45.92], [-6.25, -2.85, 44.81], [-0.02, 5.12, 44.49], [-5.29, -0.76, 43.88], [-2.06, 4.91, 44.0], [-0.84, 2.79, 43.4], [-4.35, -2.38, 43.06], [-1.95, 4.71, 41.95], [-5.47, -0.45, 41.63], [-0.99, 6.8, 41.01], [-1.01, 3.09, 41.14], [-6.29, -2.78, 40.53], [-0.05, 5.18, 40.2], [-0.97, 2.92, 39.09], [-4.42, -2.23, 38.73], [-6.37, 1.31, 38.12], [-6.44, -2.42, 38.24], [-1.97, 4.97, 37.69], [-5.85, -0.48, 37.2], [-0.12, 0.74, 36.27], [-0.19, 5.45, 35.85], [-5.35, -0.52, 35.25], [-2.24, 5.4, 35.44], [-0.73, 2.75, 34.63], [-4.48, -2.32, 34.73], [-3.19, -1.42, 53.41], [-3.05, 2.97, 53.07], [-1.7, 1.02, 52.4], [-5.2, 2.84, 52.59], [-3.8, 0.72, 51.92], [-4.49, 4.81, 51.58], [-5.26, 2.51, 50.57], [-1.96, 1.29, 50.21], [-4.06, 4.8, 49.59], [-3.98, 1.11, 49.73], [-2.88, -1.06, 49.11], [-3.34, 3.06, 48.78], [-4.06, 0.85, 47.68], [-4.32, -2.44, 47.36], [-3.09, 2.94, 46.74], [-3.11, -0.77, 46.86], [-5.14, 2.73, 46.26], [-2.16, 1.32, 45.92], [-3.0, -0.97, 44.81], [-3.27, 3.25, 44.49], [-2.04, 1.12, 43.88], [-5.31, 3.03, 44.0], [-4.09, 0.91, 43.4], [-1.1, -0.5, 43.06], [-5.2, 2.84, 41.95], [-2.22, 1.43, 41.63], [-4.24, 4.93, 41.01], [-4.26, 1.21, 41.14], [-3.04, -0.91, 40.53], [-3.3, 3.3, 40.2], [-4.34, 0.88, 39.09], [-1.06, -0.39, 38.79], [-3.01, 3.25, 38.16], [-3.09, -0.55, 38.37], [-5.05, 2.89, 37.59], [-2.29, 1.46, 37.45], [-3.33, -0.7, 36.38], [-3.08, 3.43, 35.92], [-2.05, 1.34, 35.37], [-5.12, 3.22, 35.51], [-4.26, 1.33, 34.9], [-1.89, -0.41, 34.34]], "relaxed_positions_A": [[-2.16, 1.25, 7.07], [-6.49, 3.75, 8.81], [-4.33, 2.5, 10.92], [-2.17, 1.25, 12.56], [-6.5, 3.75, 14.21], [-4.33, 2.5, 16.3], [-2.17, 1.25, 18.04], [-2.17, 3.75, 21.17], [-4.33, 2.5, 22.91], [-2.17, 1.25, 25.0], [-4.33, 0.0, 26.65], [-4.31, 2.45, 28.3], [-2.14, 1.24, 30.39], [-4.37, -0.06, 32.05], [-4.33, 5.0, 7.07], [-2.16, 3.75, 8.81], [-6.5, -1.25, 10.92], [-4.33, 5.0, 12.56], [-2.17, 3.75, 14.21], [-6.5, -1.25, 16.3], [-4.33, 5.0, 18.04], [-4.33, 0.0, 21.17], [-6.5, -1.25, 22.91], [-4.33, 5.0, 25.0], [0.0, 0.0, 26.65], [-0.04, 2.5, 28.29], [-4.34, 4.95, 30.39], [-6.41, 3.73, 32.16], [-6.5, 1.25, 7.07], [-4.33, 0.0, 8.81], [-2.16, -1.25, 10.92], [-6.5, 1.25, 12.56], [-4.33, 0.0, 14.21], [-2.17, 6.25, 16.3], [-6.5, 1.25, 18.04], [0.0, 7.5, 21.17], [-2.17, 6.25, 22.91], [-6.5, 1.25, 25.0], [-2.17, 3.75, 26.65], [-2.15, -1.2, 28.28], [-0.0, 5.0, 30.39], [-2.21, 3.81, 32.15], [-6.44, -3.28, 53.42], [-6.3, 1.1, 53.09], [-4.95, -0.85, 52.41], [-1.95, 4.73, 52.6], [-0.55, 2.6, 51.93], [-1.24, 6.69, 51.6], [-2.01, 4.39, 50.59], [-5.21, -0.58, 50.22], [-0.81, 6.69, 49.61], [-0.74, 2.99, 49.75], [-6.13, -2.93, 49.12], [-0.09, 4.94, 48.79], [-0.81, 2.73, 47.69], [-1.07, -0.55, 47.37], [-6.34, 1.07, 46.76], [-6.36, -2.64, 46.88], [-1.89, 4.62, 46.27], [-5.41, -0.55, 45.94], [-6.25, -2.84, 44.83], [-0.02, 5.13, 44.51], [-5.29, -0.75, 43.89], [-2.06, 4.92, 44.01], [-0.84, 2.8, 43.41], [-4.35, -2.37, 43.07], [-1.95, 4.72, 41.96], [-5.47, -0.44, 41.64], [-0.99, 6.81, 41.03], [-1.01, 3.1, 41.15], [-6.29, -2.77, 40.55], [-0.05, 5.19, 40.21], [-0.96, 2.95, 39.1], [-4.42, -2.22, 38.76], [-6.37, 1.3, 38.14], [-6.46, -2.42, 38.25], [-1.98, 4.98, 37.7], [-5.83, -0.49, 37.22], [-0.14, 0.73, 36.29], [-0.18, 5.43, 35.87], [-5.36, -0.5, 35.27], [-2.24, 5.39, 35.47], [-0.73, 2.74, 34.66], [-4.48, -2.32, 34.78], [-3.19, -1.41, 53.42], [-3.05, 2.98, 53.09], [-1.7, 1.03, 52.41], [-5.2, 2.85, 52.6], [-3.8, 0.73, 51.93], [-4.49, 4.82, 51.6], [-5.26, 2.51, 50.59], [-1.96, 1.3, 50.22], [-4.06, 4.81, 49.61], [-3.98, 1.12, 49.75], [-2.88, -1.05, 49.12], [-3.34, 3.07, 48.79], [-4.06, 0.86, 47.69], [-4.32, -2.43, 47.37], [-3.09, 2.95, 46.76], [-3.11, -0.77, 46.88], [-5.14, 2.74, 46.27], [-2.16, 1.32, 45.94], [-3.0, -0.96, 44.83], [-3.27, 3.26, 44.51], [-2.04, 1.13, 43.89], [-5.31, 3.04, 44.01], [-4.09, 0.92, 43.41], [-1.1, -0.5, 43.07], [-5.2, 2.84, 41.96], [-2.22, 1.44, 41.64], [-4.24, 4.94, 41.03], [-4.26, 1.22, 41.15], [-3.04, -0.9, 40.55], [-3.3, 3.31, 40.21], [-4.33, 0.9, 39.1], [-1.07, -0.39, 38.82], [-3.02, 3.24, 38.17], [-3.1, -0.55, 38.38], [-5.06, 2.9, 37.61], [-2.27, 1.47, 37.48], [-3.31, -0.67, 36.39], [-3.07, 3.41, 35.95], [-2.05, 1.33, 35.39], [-5.12, 3.22, 35.53], [-4.26, 1.34, 34.91], [-1.87, -0.42, 34.35]], "largest_force_eV_per_A": 0.074}, "notes_on_the_results": {"warnings": ["Spin–orbit coupling may close or invert Bi₂GeTe₄'s gap, so its edges may be out by a few tenths of an eV.", "The comparison with measurements had no search of the whole zone, and took every spin–orbit shift from r²SCAN, so it doesn't test how the edges of Bi₂GeTe₄ are found here."]}, "run_times": ["structure search with the learned potential PET-MAD and D3 (126 atoms): 397 s on 16 vCPUs (AMD EPYC).", "r²SCAN+rVV10 potentials and edges of a bulk crystal in our DFT code, 2 runs (6 to 7 atoms): 4 to 7 s each on 16 vCPUs (AMD EPYC).", "HSE06 band edges of a bulk crystal in our DFT code, 2 runs (6 to 7 atoms): 6 to 14 s each on 16 vCPUs (AMD EPYC).", "r²SCAN+rVV10 relaxation of a slab in our DFT code, 3 runs (42 to 126 atoms): 27 to 781 s each on 16 vCPUs (AMD EPYC, Intel Xeon).", "r²SCAN+rVV10 single point of a slab in our DFT code, 3 runs (42 to 126 atoms): 35 to 523 s each on 16 vCPUs (AMD EPYC, Intel Xeon).", "HSE06 band edges of Bi₂GeTe₄, at listed points and over the zone, in our DFT code (7 atoms): 21 s on 16 vCPUs (Intel Xeon).", "HSE06 band edges of Bi₂GeTe₄ over the zone, without and with spin–orbit coupling, each started from r²SCAN, in our DFT code (7 atoms): 93 s on 16 vCPUs (Intel Xeon).", "HSE06 band edges of ZrO₂, at listed points and over the zone, in our DFT code (6 atoms): 6 s on 16 vCPUs (Intel Xeon)."]}